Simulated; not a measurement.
{"formula": "CrAsS", "space_group": "Pca2_1", "property": "Bader charges", "method": {"name": "r²SCAN, with Bader's analysis of the density", "program": "our DFT code", "known_error": "In our tests on over 100 crystals, our DFT code's and VASP's mean charges of an element differed by 0.01 e in the median, and by about 0.3 e at most, in perchlorates, where our DFT code's match a calculation with all the electrons."}, "notes": ["A Bader charge is not an oxidation state: in a salt it's usually smaller, and in an alloy it also counts how the atoms share the space.", "Our own script averages the atoms' charges, and gives any maximum of the density on a bond between two like atoms of a non-metal or metalloid to those atoms.", "The remaining notes are on the crystal's structure and ground state.", "r²SCAN can choose the wrong magnetic order, or give one to a crystal that really has none."], "caution": "The crystal's structure or ground state is in some doubt; see the notes after the results.", "values": {"mean_charges_e": {"Cr": 1.19, "As": -0.31, "S": -0.88}, "mean_basin_volumes_Å3": {"Cr": 10.8, "As": 21.1, "S": 20.7}}, "structure": {"cell": {"a": 5.943, "b": 5.96, "c": 5.939}, "sites": [["Cr", "4a", 0.0067, 0.2388, 0], ["As", "4a", 0.1146, 0.6366, 0.111], ["S", "4a", 0.1088, 0.1387, 0.3884]], "relaxed_in": "r²SCAN", "starting_structure": "a guess, made by putting other elements into a known structure and scaling its cell"}, "ground_state": {"method": "r²SCAN", "program": "our DFT code", "energy_above_hull_meV_per_atom": 55, "magnetic_order": "ferromagnetic"}, "notes_on_the_results": {"notes": ["The remaining notes are on the crystal's structure and ground state.", "Without a U, the gap in r²SCAN of a compound with moments on an open d shell can be several times too narrow."]}, "run_times": {"this_property": ["Our DFT code, r²SCAN single point with Bader charges (12 atoms, 200 k-points, spin-polarised): 26 s on 16 vCPUs (AMD EPYC)."]}}